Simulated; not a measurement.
{"series": "Thermal ALD on tetragonal MoSi₂(112) from MoH2Cp2", "what_changes": "the co-reactant", "about": "These values are gathered from the members' own records, and the series may have further members that aren't given here. A pair of members is compared in the methods that have both. The methods disagree on it if two put it in opposite orders, each by more than any stated margin, and it's otherwise too close to tell if one is within that margin. Signs are counted likewise. A percentage is null where the mean size is within the margin. Agreement between methods doesn't show that they're right.", "quantities": [{"quantity": "the width of the film's window of self-limited growth up to 400 °C, in K (25 for each temperature in it)", "methods_and_checks": ["Our own mean-field simulations of thermal ALD on one face of the film, every 25 °C from 50 to 650 °C, with rate constants from plane-wave DFT: rev-vdW-DF2's structures and vibrations, and each functional's single points. Doses are 10 Pa of the precursor for 2 s and 100 Pa of each co-reactant for 10 s. optB88-vdW is close kin to rev-vdW-DF2, and RPBE has no dispersion, which can give a molecule a false barrier to landing. The model has only the film's own surface and buries free carbon only where a quantity says so, so it can miss the decomposition that ends a real window. It assumes that by-products never return, so that an uphill cycle can run, that a dose of Si or B limits itself, and that just one layer of a compound film can react in a cycle, and mixes freely. It also assumes that H and a co-reactant's own species don't crowd the precursor's, though in DFT's layers they do. Many windows rest on that, so a note gives rev-vdW-DF2's value with shared crowding where it differs. Each cycle has its own list of steps, whose choice can change a carbon-bearing precursor's growth hundreds of times, and decide whether there is any. A full layer can jam, since a step's products need their whole size in it, which can give a false lack of growth. Growth can be very sensitive to those sizes: making one residue 7% smaller cut one cycle's a hundredfold, and giving fragments that differ only in H their own sizes, in place of one, moved some onsets by over 200 K, in several functionals alike. Growth counts as the film's where it's near its composition, the precursor doesn't go on depositing with its residues, and no one foreign solid stays favoured, with over one atom a nm² of its foreign elements on the face, through all the doses (in unlimited growth, the precursor's) of the last cycle, or of most of the last ones where they swing. One usually is after some dose, so a real film may be impure. Growth doesn't count as self-limited where a longer dose of the precursor, or of a co-reactant with Al or Zn, was found to raise the deposit steeply, to several layers. All four functionals put every checked deposition from a halide, a carbonyl or RuO4 too far uphill, by about half of its enthalpy's mean size, so a lack of growth, or etching, may be false even where they agree. This model missed our pass mark against published processes (70% of each outcome right, and temperatures within 50 K, better than guessing their median and 75% in order). So did an earlier version, whose cases guided its changes. It ran at its own doses, on flat faces, and is fitted to no case, but wasn't built blind to any. Growth counted, self-limited or not, at any temperature that the paper tried, unless one foreign solid stayed favoured. The figures are rev-vdW-DF2's. Its new cases are too few for a pass. Of 6 processes that grew the metal, it grew it in 3, but all of those are just old cases with one more dose. In 6 that grew an oxide or a nitride, it grew no metal, but nothing else either. For 7 precursors, its temperatures of decomposition were a mean 219 K from the published ones (42% of the absolute temperature; +162 K with its sign), or 120 K (23%; +40 K) if their carbon can become graphite, against 85 K for guessing their median. Many of the published ones are only upper bounds, and one is disputed. On the old cases, which are no test of the changes, it grew the metal in 19 of the 24 that did (RPBE in 4, and rev-vdW-DF2 in 2 if every adsorbate crowds every other), and wrongly in 3 of the 11 that didn't. It was off by 78 K (16%; +58 K) in 18 lowest reported temperatures of growth, against 47 K for guessing, and by 267 K (50%; +255 K) in 8 of decomposition, or 126 K (24%; +37 K) with graphite, against 86 K. Temperatures outside 50 to 650 °C count as those ends, and without graphite 9 of the 15 precursors didn't decompose below 650 °C. Most of the processes that grew the metal burn the ligands of Ru, Rh or Ir, and none confirms the model's growth from a chloride, or of a silicide or an aluminide. The model also missed our pass mark on published processes for Co, Cu, Ni, Pt, W and four nitrides, with no silicide or aluminide among them. They were listed beforehand, but the model was then changed after runs on closely related cycles, and a few weren't calculated. In rev-vdW-DF2 it grew the metal in 13 of 15 that did (7 if every adsorbate crowds every other, and 4 in RPBE), though two of those were only a Cu precursor's own decomposition. The count stayed at 13 until more of nitrogen's steps were added, which made it 14, but that came after these results had been seen, so the gain is no test. It grew the metal in just 2 of 12 more that had been set aside as poorer tests. It grew a conducting nitride in 2 of 10 that did, and only from 450 °C. Of 28 that gave an oxide, another nitride or nothing, it wrongly grew the conductor in 11 (4 with that crowding), and nothing in 14. With O₂ or O₃ as the only co-reactant, all 12 processes of Co, Cu, Ni and W really gave oxides, but it gave the metal in 7. It was off by a mean 122 K (23% of the absolute temperature; +89 K with its sign) in 11 lowest reported temperatures of growth, most of all on the nitrides, against 79 K for guessing their median. In 11 temperatures of decomposition, many only bounds and none on Cu or Ni, it was off by 264 K (51%; +264 K), or 135 K (26%; +84 K) with graphite, against 66 K. Those figures count as 650 °C the 2 that didn't grow below that, and the 7 that didn't decompose (1 with graphite)."], "members": [{"member": "Si2Cl6 and then H2", "note": "Any metal from the precursor by itself grows at this compound face's rates, though it would soon cover the face, so such growth may be false. The precursor's carbon has no sink in the model's main runs, so any that stays shuts the face, and limits the growth by assumption. A lack of deposition by the precursor alone, or a window's upper end, is therefore no sign that it's stable. In the other limit, if its carbon can also become graphite with no barrier, which may be too easy, the precursor alone still stops up to 650 °C in rev-vdW-DF2. Other residues, or fragments that don't reach bare C, can still shut the face, so that is no sign of stability either. ", "rev-vdW-DF2": 0.0, "r²SCAN+rVV10": 0.0, "optB88-vdW": 0.0, "RPBE": 0.0}, {"member": "Si2H6", "note": "Any metal from the precursor by itself grows at this compound face's rates, though it would soon cover the face, so such growth may be false. The precursor's carbon has no sink in the model's main runs, so any that stays shuts the face, and limits the growth by assumption. A lack of deposition by the precursor alone, or a window's upper end, is therefore no sign that it's stable. In the other limit, if its carbon can also become graphite with no barrier, which may be too easy, the precursor alone still stops up to 650 °C in rev-vdW-DF2. Other residues, or fragments that don't reach bare C, can still shut the face, so that is no sign of stability either. Near or below the simulated amounts of Si*, DFT's layers rebuild the face or react, so their saturation is unsure, and a real face may go on reacting.", "rev-vdW-DF2": 0.0, "r²SCAN+rVV10": 0.0, "optB88-vdW": 0.0, "RPBE": 0.0}, {"member": "Si3H8", "note": "Any metal from the precursor by itself grows at this compound face's rates, though it would soon cover the face, so such growth may be false. The precursor's carbon has no sink in the model's main runs, so any that stays shuts the face, and limits the growth by assumption. A lack of deposition by the precursor alone, or a window's upper end, is therefore no sign that it's stable. In the other limit, if its carbon can also become graphite with no barrier, which may be too easy, the precursor alone still stops up to 650 °C in rev-vdW-DF2. Other residues, or fragments that don't reach bare C, can still shut the face, so that is no sign of stability either. Near or below the simulated amounts of Si*, DFT's layers rebuild the face or react, so their saturation is unsure, and a real face may go on reacting.", "rev-vdW-DF2": 0.0, "r²SCAN+rVV10": 0.0, "optB88-vdW": 0.0, "RPBE": 0.0}, {"member": "SiCl4 and then H2", "note": "Any metal from the precursor by itself grows at this compound face's rates, though it would soon cover the face, so such growth may be false. The precursor's carbon has no sink in the model's main runs, so any that stays shuts the face, and limits the growth by assumption. A lack of deposition by the precursor alone, or a window's upper end, is therefore no sign that it's stable. In the other limit, if its carbon can also become graphite with no barrier, which may be too easy, the precursor alone still stops up to 650 °C in rev-vdW-DF2. Other residues, or fragments that don't reach bare C, can still shut the face, so that is no sign of stability either. Near or below the simulated amounts of Si*, DFT's layers rebuild the face or react, so their saturation is unsure, and a real face may go on reacting.", "rev-vdW-DF2": 0.0, "r²SCAN+rVV10": 0.0, "optB88-vdW": 0.0, "RPBE": 0.0}, {"member": "SiH2I2", "note": "Any metal from the precursor by itself grows at this compound face's rates, though it would soon cover the face, so such growth may be false. The precursor's carbon has no sink in the model's main runs, so any that stays shuts the face, and limits the growth by assumption. A lack of deposition by the precursor alone, or a window's upper end, is therefore no sign that it's stable. In the other limit, if its carbon can also become graphite with no barrier, which may be too easy, the precursor alone still stops up to 650 °C in rev-vdW-DF2. Other residues, or fragments that don't reach bare C, can still shut the face, so that is no sign of stability either. Near or below the simulated amounts of Si*, DFT's layers rebuild the face or react, so their saturation is unsure, and a real face may go on reacting.", "rev-vdW-DF2": 0.0, "r²SCAN+rVV10": 0.0, "optB88-vdW": 0.0, "RPBE": 0.0}, {"member": "SiH3CH3", "note": "Any metal from the precursor by itself grows at this compound face's rates, though it would soon cover the face, so such growth may be false. The precursor's carbon has no sink in the model's main runs, so any that stays shuts the face, and limits the growth by assumption. A lack of deposition by the precursor alone, or a window's upper end, is therefore no sign that it's stable. In the other limit, if its carbon can also become graphite with no barrier, which may be too easy, the precursor alone still stops up to 650 °C in rev-vdW-DF2. Other residues, or fragments that don't reach bare C, can still shut the face, so that is no sign of stability either. Near or below the simulated amounts of Si*, DFT's layers rebuild the face or react, so their saturation is unsure, and a real face may go on reacting.", "rev-vdW-DF2": 0.0, "r²SCAN+rVV10": 0.0, "optB88-vdW": 0.0, "RPBE": 0.0}, {"member": "SiH3Cl", "note": "Any metal from the precursor by itself grows at this compound face's rates, though it would soon cover the face, so such growth may be false. The precursor's carbon has no sink in the model's main runs, so any that stays shuts the face, and limits the growth by assumption. A lack of deposition by the precursor alone, or a window's upper end, is therefore no sign that it's stable. In the other limit, if its carbon can also become graphite with no barrier, which may be too easy, the precursor alone still stops up to 650 °C in rev-vdW-DF2. Other residues, or fragments that don't reach bare C, can still shut the face, so that is no sign of stability either. Near or below the simulated amounts of Si*, DFT's layers rebuild the face or react, so their saturation is unsure, and a real face may go on reacting.", "rev-vdW-DF2": 0.0, "r²SCAN+rVV10": 0.0, "optB88-vdW": 0.0, "RPBE": 0.0}, {"member": "SiH3N(CH3)2", "note": "Any metal from the precursor by itself grows at this compound face's rates, though it would soon cover the face, so such growth may be false. The precursor's carbon has no sink in the model's main runs, so any that stays shuts the face, and limits the growth by assumption. A lack of deposition by the precursor alone, or a window's upper end, is therefore no sign that it's stable. In the other limit, if its carbon can also become graphite with no barrier, which may be too easy, the precursor alone still stops up to 650 °C in rev-vdW-DF2. Other residues, or fragments that don't reach bare C, can still shut the face, so that is no sign of stability either. Near or below the simulated amounts of Si*, DFT's layers rebuild the face or react, so their saturation is unsure, and a real face may go on reacting.", "rev-vdW-DF2": 0.0, "r²SCAN+rVV10": 0.0, "optB88-vdW": 0.0, "RPBE": 0.0}, {"member": "SiH4", "note": "Any metal from the precursor by itself grows at this compound face's rates, though it would soon cover the face, so such growth may be false. The precursor's carbon has no sink in the model's main runs, so any that stays shuts the face, and limits the growth by assumption. A lack of deposition by the precursor alone, or a window's upper end, is therefore no sign that it's stable. In the other limit, if its carbon can also become graphite with no barrier, which may be too easy, the precursor alone still stops up to 650 °C in rev-vdW-DF2. Other residues, or fragments that don't reach bare C, can still shut the face, so that is no sign of stability either. Near or below the simulated amounts of Si*, DFT's layers rebuild the face or react, so their saturation is unsure, and a real face may go on reacting.", "rev-vdW-DF2": 0.0, "r²SCAN+rVV10": 0.0, "optB88-vdW": 0.0, "RPBE": 0.0}, {"member": "SiH4 and then H2", "note": "Any metal from the precursor by itself grows at this compound face's rates, though it would soon cover the face, so such growth may be false. The precursor's carbon has no sink in the model's main runs, so any that stays shuts the face, and limits the growth by assumption. A lack of deposition by the precursor alone, or a window's upper end, is therefore no sign that it's stable. In the other limit, if its carbon can also become graphite with no barrier, which may be too easy, the precursor alone still stops up to 650 °C in rev-vdW-DF2. Other residues, or fragments that don't reach bare C, can still shut the face, so that is no sign of stability either. Near or below the simulated amounts of Si*, DFT's layers rebuild the face or react, so their saturation is unsure, and a real face may go on reacting.", "rev-vdW-DF2": 0.0, "r²SCAN+rVV10": 0.0, "optB88-vdW": 0.0, "RPBE": 0.0}, {"member": "SiHCl3 and then H2", "note": "Any metal from the precursor by itself grows at this compound face's rates, though it would soon cover the face, so such growth may be false. The precursor's carbon has no sink in the model's main runs, so any that stays shuts the face, and limits the growth by assumption. A lack of deposition by the precursor alone, or a window's upper end, is therefore no sign that it's stable. In the other limit, if its carbon can also become graphite with no barrier, which may be too easy, the precursor alone still stops up to 650 °C in rev-vdW-DF2. Other residues, or fragments that don't reach bare C, can still shut the face, so that is no sign of stability either. ", "rev-vdW-DF2": 0.0, "r²SCAN+rVV10": 0.0, "optB88-vdW": 0.0, "RPBE": 0.0}], "agreement": {"margin": 25.0, "all methods but RPBE": {"on_each_member's_sign": {"agree": 0, "disagree": 0, "too_close_to_tell": 11}, "on_each_pair's_order": {"agree": 0, "disagree": 0, "too_close_to_tell": 55}}, "all methods": {"on_each_member's_sign": {"agree": 0, "disagree": 0, "too_close_to_tell": 11}, "on_each_pair's_order": {"agree": 0, "disagree": 0, "too_close_to_tell": 55}}, "r²SCAN+rVV10 against rev-vdW-DF2": {"on_each_member's_sign": {"agree": 0, "disagree": 0, "too_close_to_tell": 11}, "on_each_pair's_order": {"agree": 0, "disagree": 0, "too_close_to_tell": 55}, "mean_difference": 0.0, "mean_absolute_difference_as_percent_of_the_mean_size": null, "mean_absolute_difference_in_changes_between_members_as_percent_of_their_mean_size": null}, "optB88-vdW against rev-vdW-DF2": {"on_each_member's_sign": {"agree": 0, "disagree": 0, "too_close_to_tell": 11}, "on_each_pair's_order": {"agree": 0, "disagree": 0, "too_close_to_tell": 55}, "mean_difference": 0.0, "mean_absolute_difference_as_percent_of_the_mean_size": null, "mean_absolute_difference_in_changes_between_members_as_percent_of_their_mean_size": null}, "RPBE against rev-vdW-DF2": {"on_each_member's_sign": {"agree": 0, "disagree": 0, "too_close_to_tell": 11}, "on_each_pair's_order": {"agree": 0, "disagree": 0, "too_close_to_tell": 55}, "mean_difference": 0.0, "mean_absolute_difference_as_percent_of_the_mean_size": null, "mean_absolute_difference_in_changes_between_members_as_percent_of_their_mean_size": null}}}]}